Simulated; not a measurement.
{"formula": "Ag2PoAt", "space_group": "P-1", "property": "relaxed structure and formation energy", "method": {"name": "r²SCAN+rVV10", "program": "our DFT code", "known_error": "On compounds with a large volume per atom in our tests, it missed measured formation enthalpies by 0.06 eV per atom and volumes by 1.7% on average."}, "notes": ["A learned potential took the relaxation's first steps, and DFT finished it. No distortion of lower symmetry was looked for, except any that an order of spins or orbitals brings, so the crystal may be unstable against one.", "The values with spin–orbit coupling rest on a further run, with no atom moved. All the others leave it out. In our tests on six compounds, our DFT code and VASP differed by 0.01 eV per atom on average in the coupling's effect on the formation energy.", "The hull is built from a list of measured and predicted phases of these elements, in the same method. Most of those were relaxed by a learned potential and then loosely by DFT, which in a few left the potential's cell as it was.", "The density takes Po's mass number as 209.", "The states at the Fermi level are averaged over about 0.1 eV.", "A label such as Ag1 counts that element's sites, in the structure's order.", "Our list of phases has no other structure of this formula, so none was compared.", "Nearly all the compounds of At and Po from which the hull is built are copies of like elements' compounds, so a missing competing phase is likelier than usual.", "Spin–orbit coupling, left out unless a result names it, is strong in At. In our r²SCAN tests it raised four astatides' formation energies by 0.2 eV per At atom, lowered KAtF₄'s by as much, and narrowed the astatides' gaps by up to 0.9 eV."], "structure": {"cell": {"a": 4.536, "b": 6.853, "c": 8.351, "alpha": 83.72, "beta": 87.15, "gamma": 74.09}, "sites": [["Ag", "2i", 0.0156, 0.351, 0.2989], ["Ag", "2i", 0.1914, 0.9741, 0.1562], ["Po", "2i", 0.431, 0.7089, 0.9057], ["At", "2i", 0.2195, 0.2218, 0.631]], "relaxed_in": "r²SCAN+rVV10", "before_relaxation": {"source": "a guess, made by putting other elements into another crystal's structure, with its cell estimated from like compounds, by learned potentials and a fit to DFT's volumes", "space_group": "P-1", "cell": {"a": 4.775, "b": 6.845, "c": 8.298, "alpha": 82.18, "beta": 87.39, "gamma": 73.67}, "sites": [["Ag", "2i", 0.0489, 0.3683, 0.2885], ["Ag", "2i", 0.226, 0.9964, 0.1291], ["Po", "2i", 0.4082, 0.7007, 0.8925], ["At", "2i", 0.1667, 0.2032, 0.6378]]}}, "values": {"formation_energy_eV_per_atom": -0.026, "energy_above_hull_meV_per_atom": 64, "band_gap_eV": 0.0, "states_at_fermi_level_per_eV_per_atom": 0.06, "unenhanced_sommerfeld_coefficient_mJ_per_K2_per_mol_of_atoms": 0.13, "density_g_per_cm3": 8.5, "volume_Å3_per_atom": 31.02, "magnetic_order": "none", "formation_energy_with_spin_orbit_eV_per_atom": 0.035, "band_gap_with_spin_orbit_eV": 0.0, "states_at_fermi_level_with_spin_orbit_per_eV_per_atom": 0.03, "dimensions_of_bonding": 3, "is_polar": false, "nearest_neighbours_Å": {"Ag–Po": 2.85, "Ag–Ag": 2.86, "Ag–At": 2.93}, "neighbours": {"Ag1": "2 Po at 2.85 and 2.92 Å, 1 Ag at 2.86 Å and 2 At at 2.93 and 2.94 Å", "Ag2": "2 Ag at 2.86 and 3.14 Å, 3 Po (1 at 2.90, 1 at 3.08 and 1 at 3.10 Å) and 2 At at 2.99 and 3.18 Å", "Po": "5 Ag at 2.85 to 3.10 Å and 1 Po at 3.03 Å", "At": "4 Ag at 2.93 to 3.18 Å"}, "lowest_mixture_of_other_formulas": [{"formula": "Ag3PoAt", "space_group": "Pmmn", "share_of_atoms": 0.625, "formation_energy_eV_per_atom": -0.077, "structure_is_by_analogy": true}, {"formula": "AgAt", "space_group": "P6_3mc", "share_of_atoms": 0.25, "formation_energy_eV_per_atom": -0.152, "structure_is_by_analogy": true}, {"formula": "Po", "space_group": "P3_221", "share_of_atoms": 0.125, "formation_energy_eV_per_atom": -0.024, "lies_below_the_elements_reference": true, "structure_is_by_analogy": true}], "energy_above_that_mixture_meV_per_atom": 64}, "notes_on_the_results": {"notes": ["Without a learned potential's first steps, DFT ends in a similar structure, which isn't clearly lower.", "The formation energy is relative to fcc Ag, simple cubic Po and solid At₂ (a calculated form, as the solid has never been made).", "Polonium and astatine have no stable isotopes, so this crystal is radioactive.", "No lower state came from starting with parallel spins.", "It has no gap, as the valence and conduction bands overlap, by at least 0.32 eV.", "With spin–orbit coupling it has no gap, as the valence and conduction bands overlap by at least 0.07 eV. Without it there is none, as they overlap by at least 0.32 eV. The two overlaps come from different k-points, so a change in them needn't all be the coupling's."]}, "run_times": {"relaxation_and_ground_state": ["The learned potential PET-MAD, first guess at the structure, which DFT may not use (8 atoms): 13 s on 4 vCPUs (AMD EPYC).", "Our DFT code, r²SCAN+rVV10 single point, 2 runs (8 atoms, 40 k-points, spin-polarised): 1.7 min each on 4 vCPUs (Intel Xeon).", "Our DFT code, r²SCAN+rVV10 single point, 8 runs (8 atoms): from 5 s (140 k-points, light settings) to 42 s (385 k-points) on 16 vCPUs, summing to 3.8 min.", "Our DFT code, r²SCAN+rVV10 relaxation, unconverged (8 atoms, 160 k-points, 40 steps): 11 min on 16 vCPUs (Intel Xeon).", "Our DFT code, r²SCAN+rVV10 relaxation, 3 runs (8 atoms): from 2.8 min (72 k-points, 12 steps) to 4.1 min (160 k-points, 15 steps) on 16 vCPUs (Intel Xeon), summing to 11 min.", "Our DFT code, r²SCAN+rVV10 single point with band energies, 3 runs (8 atoms, 180 k-points): from 21 s (bands at 30 k-points) to 94 s (bands at 499 k-points) on 16 vCPUs (Intel Xeon), summing to 2.4 min.", "Our DFT code, r²SCAN+rVV10 single point with density of states (8 atoms, 84 k-points, 672-point k-mesh for the density of states): 54 s on 16 vCPUs (Intel Xeon).", "Our DFT code, r²SCAN+rVV10+SOC single point with density of states (8 atoms, 84 k-points, 672-point k-mesh for the density of states): 23 min on 16 vCPUs (Intel Xeon).", "Our DFT code, r²SCAN+rVV10+SOC single point with band energies (8 atoms, 84 k-points, bands at 14 k-points): 94 s on 16 vCPUs (Intel Xeon).", "Together these used 14 vCPU-hours."]}}